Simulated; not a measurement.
{"formula": "Ra2CePtO6", "space_group": "Fm-3m", "property": "Bader charges", "method": {"name": "r²SCAN, with Bader's analysis of the density", "program": "our DFT code", "known_error": "In our tests on over 100 crystals, our DFT code's and VASP's mean charges of an element differed by 0.01 e in the median, and by about 0.3 e at most, in perchlorates, where our DFT code's match a calculation with all the electrons."}, "notes": ["A Bader charge is not an oxidation state: in a salt it's usually smaller, and in an alloy it also counts how the atoms share the space.", "Our own script averages the atoms' charges, and gives any maximum of the density on a bond between two like atoms of a non-metal or metalloid to those atoms.", "The values leave out spin–orbit coupling.", "The remaining notes are on the crystal's structure and ground state.", "Nearly all the compounds of Ra from which the hull is built are copies of like elements' compounds, so a missing competing phase is likelier than usual.", "In our tests on compounds of Rh, Ir, Pd, Pt or Au with oxygen or a halogen, the gap in r²SCAN was typically 30 to 50% narrower than HSE06's, which may itself be too wide.", "With spin–orbit coupling a gap in r²SCAN is usually too narrow, so it needn't be nearer the real one than the gap without."], "values": {"mean_charges_e": {"Ra": 1.62, "Ce": 2.26, "Pt": 1.6, "O": -1.18}, "mean_basin_volumes_Å3": {"Ra": 25.1, "Ce": 14.9, "Pt": 12.3, "O": 12.8}}, "structure": {"cell": {"a": 8.517}, "sites": [["Ra", "8c", 0.25, 0.25, 0.25], ["Ce", "4a", 0, 0, 0], ["Pt", "4b", 0.5, 0.5, 0.5], ["O", "24e", 0.2615, 0, 0]], "relaxed_in": "r²SCAN", "starting_structure": "a guess, made by putting other elements into another crystal's structure, with its cell estimated from like compounds, by learned potentials and a fit to DFT's volumes"}, "ground_state": {"method": "r²SCAN", "program": "our DFT code", "energy_above_hull_meV_per_atom": 0, "magnetic_order": "none"}, "run_times": {"this_property": ["Our DFT code, r²SCAN single point with Bader charges (10 atoms, 6×6×6 k-mesh): 19 s on 4 vCPUs (Intel Xeon)."]}}